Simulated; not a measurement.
{"material": "P3₁21 Se(10-10) on P4₂/mnm GeO₂(101)", "family": "junctions of semiconductors and insulators", "design": {"substrate": "GeO2", "film": "Se", "fit": 1}, "method": "One abrupt interface between two stoichiometric slabs in vacuum, at 0 K, with the film strained to the substrate. Indices are on the axes of each space group's standard setting. Each crystal was relaxed beforehand in r²SCAN+rVV10 in VASP. The learned potential PET-MAD ranked its faces and endings, and with D3 chose the arrangement, and but for magnetic metals and some other magnets set the film's thinning and inner displacements and each slab's far face, which DFT holds as they are. r²SCAN+rVV10 in our DFT code (PAW, 480 eV, dipole correction) relaxed up to 6 Å on each side of the interface, and the same atoms of each slab alone, for up to three pairs of endings. The values are those of the pair with the highest work of separation less the cost of its two cuts, which is the potential's less what the bare slabs gain in DFT. Band edges are those of the unstrained bulk crystals in HSE06, plus any spin–orbit shift from r²SCAN in VASP, lined up by the atoms' potentials in each slab's middle, and followed to the interface along any field there.", "check_against_measurements": {"summary": "The valence offsets were compared with published measurements on 103 pairs, whatever face was measured, and the conduction offsets on 40, many of them derived from measured gaps. They were 0.91 and 0.93 eV off (root mean square). Half of the valence offsets were within 0.38 eV, but 19 missed by over 1 eV, and the worst by 3.9 eV. Sorted afterwards, those with a face that is said to be made neutral by a partly filled plane, or with a warning of a field, did no better than predicting no change, and those with a gap of over 6 eV were about 1.2 eV off. The work and the dipole are unchecked. About a fifth of the library was added after this comparison: most of its magnets, ordered alloys and semimetals, every crystal of over 24 atoms, and those with Pr, Nd or a noble gas.", "properties": {"valence offset": {"bar": "missed, with a mean error in a change of 0.92 eV, against a bar of 0.35 and 1.76 for predicting no change", "least_change_taken_as_resolved": "0.95 eV"}, "conduction offset": {"bar": "missed, with a mean error in a change of 0.70 eV, against a bar of 0.35 and 1.42 for predicting no change", "least_change_taken_as_resolved": "0.95 eV"}}}, "warnings": ["Nothing tests how far the two crystals would react in time, or whether this interface could be grown. Other faces, endings or oxygen contents can give very different values."], "substrate": {"formula": "GeO2", "space_group": "P4_2/mnm", "lattice_lengths_A": [4.4, 4.4, 2.875], "face": "(101)", "cells_in_the_ending": 1, "outer_planes_before_relaxing": "O₂, Ge₂ at 0.7 Å, O₂ at 1.5 Å, O₂ at 2.4 Å", "on_the_relaxed_bare_face": "each element's outermost atom lies at a depth of 0.0 Å for O and 0.9 Å for Ge", "hse06_gap_eV": 3.75, "r2scan_rvv10_gap_without_spin_orbit_coupling_eV": 2.51, "spin_orbit_coupling_included": true, "bare_ionisation_energy_eV": 8.62, "bare_electron_affinity_eV": 4.88}, "film": {"formula": "Se", "space_group": "P3_121", "lattice_lengths_A": [4.312, 4.312, 5.031], "face": "(10-10)", "cells_in_the_ending": 1, "outer_planes_before_relaxing": "Se, Se at 0.9 Å, Se at 1.7 Å", "note": "The lattice lengths are the unstrained crystal's, and the bare levels the strained film's.", "hse06_gap_eV": 1.57, "r2scan_rvv10_gap_without_spin_orbit_coupling_eV": 1.09, "spin_orbit_coupling_included": true, "bare_ionisation_energy_eV": 5.51, "bare_electron_affinity_eV": 3.94}, "fit": "1 cell of Se(10-10) on 1 of GeO₂(101), with [1-210] along [010], in 23.1 Å² and 66 atoms; the film is strained by +4.5% and +2.0% in the plane and −3.7% along its normal", "values": {"valence_offset_eV": 2.27, "conduction_offset_eV": 0.1, "work_of_separation_J_per_m2": 0.42, "shortest_distance_across_A": 2.8, "interface_dipole_eV": -0.84, "alignment": "between types I and II, as the two conduction edges are nearly level"}, "standard_errors": {}, "definitions": {"valence_offset_eV": "The film's valence edge less the substrate's.", "conduction_offset_eV": "The film's conduction edge less the substrate's.", "work_of_separation_J_per_m2": "The energy to part the interface into two relaxed slabs, with the film still strained.", "shortest_distance_across_A": "The shortest distance between an atom of the substrate and one of the film.", "interface_dipole_eV": "How far joining raises the film's levels against the substrate's, from where a common vacuum level puts them."}, "search": ["the learned potential PET-MAD, with D3's dispersion, relaxed 32 placings, and has a work of separation of 0.35 J/m² for this one", "GeO₂ ends, before relaxing and in one cell of its face, in O₂, Ge₂ at 0.7 Å, O₂ at 1.5 Å, O₂ at 2.4 Å", "Se ends, before relaxing and in one cell of its face, in Se, Se at 0.9 Å, Se at 1.7 Å", "Se is chiral, and the search may have laid it in either hand"], "other_endings": [], "bonding": "shortest distance across 2.80 Å (Se–O, the film's atom first); contacts within 1.17 times their covalent radii and 0.7 Å of both atoms' shortest: none", "structure": {"cell_A": [[4.4, 0.0, 0.0], [0.0, 5.256, 0.0], [0.0, 0.0, 53.76]], "symbols": "O O Ge Ge O O O O Ge Ge O O O O Ge Ge O O O O Ge Ge O O O O Ge Ge O O O O Ge Ge O O O O Ge Ge O O O O Ge Ge O O Se Se Se Se Se Se Se Se Se Se Se Se Se Se Se Se Se Se", "substrate_atoms": 48, "positions_from_the_learned_potential_A": [[1.47, 4.31, 6.83], [0.73, 1.68, 6.83], [0.38, 0.2, 7.7], [1.81, 2.83, 7.7], [2.98, 1.63, 8.38], [3.62, 4.26, 8.39], [1.28, 3.01, 9.42], [0.92, 0.39, 9.42], [4.36, 4.18, 10.11], [2.24, 1.55, 10.11], [3.08, 0.06, 10.86], [3.52, 2.69, 10.86], [1.35, 1.47, 11.78], [0.85, 4.1, 11.78], [0.0, 2.61, 12.52], [2.2, 5.24, 12.52], [3.06, 3.73, 13.26], [3.54, 1.11, 13.26], [1.34, 5.17, 14.19], [0.86, 2.54, 14.19], [0.0, 1.04, 14.93], [2.2, 3.66, 14.93], [3.06, 2.16, 15.66], [3.54, 4.79, 15.66], [1.34, 3.59, 16.6], [0.86, 0.97, 16.6], [0.0, 4.72, 17.34], [2.2, 2.09, 17.34], [3.06, 0.59, 18.07], [3.54, 3.22, 18.07], [1.34, 2.02, 19.01], [0.86, 4.65, 19.01], [0.0, 3.15, 19.74], [2.2, 0.52, 19.74], [3.04, 4.28, 20.49], [3.56, 1.64, 20.48], [1.34, 0.46, 21.42], [0.86, 3.08, 21.42], [0.03, 1.58, 22.15], [2.16, 4.22, 22.16], [3.06, 2.7, 22.8], [3.52, 0.09, 22.87], [1.33, 4.11, 23.86], [0.84, 1.51, 23.89], [4.21, 5.25, 24.58], [2.39, 2.6, 24.47], [3.01, 1.19, 25.37], [3.49, 3.78, 25.3], [3.55, 1.62, 46.93], [2.19, 3.4, 46.19], [3.62, 5.13, 45.3], [1.42, 1.62, 43.24], [4.4, 3.37, 42.43], [1.45, 5.12, 41.61], [3.65, 1.62, 39.65], [2.2, 3.37, 38.84], [3.65, 5.12, 38.01], [1.45, 1.62, 36.05], [4.4, 3.37, 35.24], [1.45, 5.12, 34.42], [3.65, 1.62, 32.46], [2.21, 3.35, 31.61], [3.63, 5.11, 30.82], [1.34, 1.63, 28.71], [4.32, 3.38, 28.1], [1.32, 5.06, 27.07]], "relaxed_positions_A": [[1.47, 4.31, 6.83], [0.73, 1.68, 6.83], [0.38, 0.2, 7.7], [1.81, 2.83, 7.7], [2.98, 1.63, 8.38], [3.62, 4.26, 8.39], [1.28, 3.01, 9.42], [0.92, 0.39, 9.42], [4.36, 4.18, 10.11], [2.24, 1.55, 10.11], [3.08, 0.06, 10.86], [3.52, 2.69, 10.86], [1.35, 1.47, 11.78], [0.85, 4.1, 11.78], [0.0, 2.61, 12.52], [2.2, 5.24, 12.52], [3.06, 3.73, 13.26], [3.54, 1.11, 13.26], [1.34, 5.17, 14.19], [0.86, 2.54, 14.19], [0.0, 1.04, 14.93], [2.2, 3.66, 14.93], [3.06, 2.16, 15.66], [3.54, 4.79, 15.66], [1.34, 3.59, 16.6], [0.86, 0.97, 16.6], [0.0, 4.72, 17.34], [2.2, 2.09, 17.34], [3.06, 0.59, 18.07], [3.54, 3.22, 18.07], [1.34, 2.02, 19.01], [0.86, 4.65, 19.01], [0.0, 3.15, 19.74], [2.2, 0.52, 19.74], [3.04, 4.28, 20.48], [3.56, 1.64, 20.47], [1.34, 0.46, 21.42], [0.86, 3.08, 21.41], [0.03, 1.58, 22.15], [2.16, 4.22, 22.16], [3.06, 2.7, 22.8], [3.52, 0.09, 22.86], [1.33, 4.11, 23.86], [0.84, 1.5, 23.89], [4.21, 5.25, 24.58], [2.38, 2.59, 24.47], [3.01, 1.17, 25.36], [3.51, 3.77, 25.29], [3.5, 1.61, 46.81], [2.14, 3.39, 46.07], [3.57, 5.12, 45.18], [1.37, 1.61, 43.12], [4.35, 3.36, 42.31], [1.4, 5.11, 41.49], [3.6, 1.61, 39.53], [2.15, 3.36, 38.72], [3.6, 5.11, 37.89], [1.4, 1.61, 35.93], [4.35, 3.36, 35.12], [1.4, 5.11, 34.3], [3.6, 1.61, 32.34], [2.16, 3.34, 31.5], [3.62, 5.08, 30.71], [1.35, 1.59, 28.75], [4.31, 3.3, 28.06], [1.33, 5.02, 27.1]], "largest_force_eV_per_A": 0.052}, "run_times": ["structure search with the learned potential PET-MAD and D3 (66 atoms): 185 s on 16 vCPUs (AMD EPYC).", "r²SCAN+rVV10 potentials and edges of a bulk crystal in our DFT code, 2 runs (3 to 6 atoms): 4 to 14 s each on 16 vCPUs (AMD EPYC, Intel Xeon).", "HSE06 band edges of a bulk crystal in our DFT code, 2 runs (3 to 6 atoms): 5 to 12 s each on 16 vCPUs (AMD EPYC).", "r²SCAN+rVV10 relaxation of a slab in our DFT code, 3 runs (18 to 66 atoms): 31 to 139 s each on 16 vCPUs (AMD EPYC, Intel Xeon).", "r²SCAN+rVV10 single point of a slab in our DFT code, 3 runs (18 to 66 atoms): 9 to 56 s each on 16 vCPUs (AMD EPYC)."]}